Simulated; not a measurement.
{"formula": "Sc2WO6", "space_group": "P321", "property": "phonon spectrum", "method": {"name": "harmonic phonons by finite displacements in r²SCAN", "program": "The DFT code for the forces and phonopy 4.13 for the dynamical matrices, with our own scripts for the force constants, their interpolation and the sums", "known_error": "In our tests of r²SCAN on insulators without moments, the highest optical frequency at Γ, without any longitudinal shift, was typically 1.3% from the measured one (91 crystals) and the entropy at 298 K 1.2% (62), with nine in ten within about 6 and 4%, but one soft polar mode was 30% too low. Those tests had phonopy's usual interpolation, and not this one, which hasn't been tested against measurement. It's least sure for the softest sound waves, which it can make too stiff or too soft, and so for the displacements, above all in layers, chains or molecules."}, "notes": ["The force constants are from frozen waves at 4 distinct wavevectors, on a superlattice that is at least 9 Å across.", "The LO–TO splitting is from Born charges and ε∞ found by perturbation theory with r²SCAN.", "On a superlattice under 10 Å across the displacements may be off by 5% or more, since it has few of the long waves on which they rest.", "The sums over the modes are given whether or not the crystal survives to each temperature, and leave out anharmonicity and thermal expansion.", "An instability between the calculated wavevectors could be missed, as could a weak one to a uniform strain.", "The Debye temperature is that of a Debye spectrum with the same mean frequency, and can lie far from the usual one, which rests on the sound waves.", "The values leave out spin–orbit coupling.", "The remaining notes are on the crystal's structure and ground state.", "In a wide-gap oxide of Ti, V, Nb, Ta, Mo or W, the gap in r²SCAN is typically 0 to 15% below the measured edge of absorption, by our tests."], "values": {"has_imaginary_modes": false, "highest_frequency_cm-1": 850, "optical_frequencies_at_gamma_cm-1": [67, 92, 92, 105, 105, 112, 146, 168, 171, 178, 178, 193, 193, 200, 229, 229, 237, 237, 243, 243, 253, 253, 261, 277, 277, 278, 284, 284, 301, 301, 304, 309, 309, 310, 318, 318, 321, 338, 338, 348, 370, 391, 391, 401, 401, 411, 420, 431, 431, 436, 436, 448, 448, 490, 503, 503, 503, 540, 542, 542, 542, 553, 574, 574, 599, 602, 602, 614, 614, 640, 640, 702, 702, 718, 718, 822, 829, 850], "frequencies_at_zone_boundary_cm-1": {"A": [64, 80, 80, 97, 109, 109, 109, 122, 122, 157, 157, 178, 180, 180, 182, 186, 189, 189, 201, 201, 225, 225, 234, 234, 267, 268, 268, 279, 287, 287, 298, 301, 301, 309, 316, 323, 332, 332, 343, 349, 349, 361, 363, 363, 375, 386, 386, 416, 416, 434, 434, 440, 446, 451, 451, 451, 471, 494, 494, 501, 501, 530, 530, 542, 579, 579, 586, 586, 605, 605, 614, 614, 691, 704, 704, 710, 710, 728, 823, 830, 848], "M": [64, 67, 69, 74, 81, 93, 122, 125, 131, 160, 164, 165, 171, 183, 184, 205, 208, 208, 212, 218, 221, 230, 232, 244, 247, 253, 264, 266, 280, 288, 298, 298, 310, 310, 314, 318, 324, 327, 338, 341, 347, 351, 367, 371, 396, 396, 405, 408, 413, 417, 431, 441, 444, 448, 457, 490, 495, 503, 514, 520, 533, 537, 539, 544, 550, 574, 597, 606, 608, 611, 634, 644, 652, 656, 683, 730, 750, 756, 828, 829, 848], "L": [73, 75, 85, 88, 95, 100, 109, 113, 126, 159, 160, 167, 173, 174, 186, 196, 208, 209, 213, 224, 233, 233, 241, 245, 253, 254, 258, 271, 274, 283, 287, 299, 307, 312, 314, 318, 323, 334, 340, 349, 350, 355, 359, 364, 386, 392, 394, 409, 411, 421, 422, 438, 450, 454, 457, 469, 471, 488, 499, 504, 512, 516, 525, 560, 571, 580, 585, 591, 599, 600, 609, 611, 685, 706, 708, 712, 717, 719, 824, 826, 846]}, "dispersion_cm-1": {"(ζ, 0, 0)": {"ζ = 0": [0, 0, 0, 67, 92, 92, 105, 107, 112, 146, 168, 171, 178, 178, 193, 199, 200, 229, 229, 237, 238, 243, 250, 253, 256, 261, 277, 278, 283, 284, 300, 301, 304, 307, 309, 310, 318, 319, 321, 328, 338, 348, 367, 370, 391, 401, 401, 411, 420, 429, 431, 436, 436, 442, 448, 489, 490, 503, 503, 538, 540, 542, 542, 550, 553, 574, 599, 602, 602, 611, 615, 639, 640, 693, 702, 717, 718, 781, 822, 829, 850], "ζ = 1/4*": [39, 40, 72, 74, 82, 83, 104, 120, 123, 151, 168, 172, 175, 178, 188, 199, 205, 214, 220, 232, 233, 236, 242, 245, 253, 263, 265, 279, 280, 285, 292, 296, 307, 311, 314, 319, 322, 324, 328, 335, 340, 348, 369, 373, 393, 400, 404, 405, 415, 426, 430, 440, 440, 445, 452, 489, 493, 503, 506, 529, 539, 540, 542, 544, 551, 574, 597, 604, 604, 613, 623, 641, 641, 678, 690, 725, 732, 772, 825, 829, 849], "ζ = 1/2": [64, 67, 69, 74, 81, 93, 122, 125, 131, 160, 164, 165, 171, 183, 184, 205, 208, 208, 212, 218, 221, 230, 232, 244, 247, 253, 264, 266, 280, 288, 298, 298, 310, 310, 314, 318, 324, 327, 338, 341, 347, 351, 367, 371, 396, 396, 405, 408, 413, 417, 431, 441, 444, 448, 457, 490, 495, 503, 514, 520, 533, 537, 539, 544, 550, 574, 597, 606, 608, 611, 634, 644, 652, 656, 683, 730, 750, 756, 828, 829, 848]}, "(ζ, ζ, 0)": {"ζ = 0": [0, 0, 0, 67, 92, 92, 105, 107, 112, 146, 168, 171, 178, 178, 193, 199, 200, 229, 229, 237, 238, 243, 250, 253, 256, 261, 277, 278, 283, 284, 300, 301, 304, 307, 309, 310, 318, 319, 321, 328, 338, 348, 367, 370, 391, 401, 401, 411, 420, 429, 431, 436, 436, 442, 448, 489, 490, 503, 503, 538, 540, 542, 542, 550, 553, 574, 599, 602, 602, 611, 615, 639, 640, 693, 702, 717, 718, 781, 822, 829, 850], "ζ = 1/3*": [66, 71, 71, 77, 85, 85, 130, 130, 132, 164, 166, 166, 173, 181, 181, 205, 205, 207, 211, 216, 216, 225, 225, 238, 258, 258, 260, 281, 284, 284, 300, 303, 303, 310, 310, 314, 323, 323, 345, 345, 348, 349, 369, 369, 397, 400, 403, 403, 420, 420, 421, 443, 443, 448, 458, 493, 493, 511, 513, 513, 532, 532, 543, 543, 549, 574, 595, 607, 609, 609, 642, 642, 651, 667, 667, 742, 748, 748, 829, 829, 847], "ζ = 1/2": [64, 67, 69, 74, 81, 93, 122, 125, 131, 160, 164, 165, 171, 183, 184, 205, 208, 208, 212, 218, 221, 230, 232, 244, 247, 253, 264, 266, 280, 288, 298, 298, 310, 310, 314, 318, 324, 327, 338, 341, 347, 351, 367, 371, 396, 396, 405, 408, 413, 417, 431, 441, 444, 448, 457, 490, 495, 503, 514, 520, 533, 537, 539, 544, 550, 574, 597, 606, 608, 611, 634, 644, 652, 656, 683, 730, 750, 756, 828, 829, 848]}, "(0, 0, ζ)": {"ζ = 0": [0, 0, 0, 70, 92, 92, 105, 105, 112, 146, 168, 172, 178, 178, 193, 193, 208, 229, 229, 237, 237, 243, 243, 253, 253, 261, 277, 277, 284, 284, 301, 301, 302, 304, 309, 309, 314, 319, 319, 338, 338, 342, 348, 372, 391, 391, 401, 411, 419, 431, 431, 436, 436, 448, 448, 464, 493, 503, 503, 503, 540, 542, 542, 548, 574, 574, 599, 602, 602, 615, 615, 640, 640, 702, 702, 718, 718, 782, 822, 831, 850], "ζ = 1/4*": [55, 64, 85, 89, 93, 94, 94, 114, 123, 153, 158, 171, 172, 176, 181, 195, 205, 218, 223, 228, 231, 232, 235, 236, 252, 263, 269, 270, 287, 290, 298, 298, 304, 313, 323, 324, 328, 332, 332, 335, 338, 345, 359, 365, 376, 397, 399, 420, 426, 427, 428, 430, 444, 446, 452, 462, 482, 484, 497, 517, 522, 524, 541, 542, 575, 587, 588, 596, 601, 608, 619, 635, 638, 690, 708, 717, 721, 761, 823, 830, 848], "ζ = 1/2": [64, 80, 80, 97, 109, 109, 109, 122, 122, 157, 157, 178, 180, 180, 182, 186, 189, 189, 201, 201, 225, 225, 234, 234, 267, 268, 268, 279, 287, 287, 298, 301, 301, 309, 316, 323, 332, 332, 343, 349, 349, 361, 363, 363, 375, 386, 386, 416, 416, 434, 434, 440, 446, 451, 451, 451, 471, 494, 494, 501, 501, 530, 530, 542, 579, 579, 586, 586, 605, 605, 614, 614, 691, 704, 704, 710, 710, 728, 823, 830, 848]}}, "density_of_states": {"bin_width_cm-1": 50, "percent_of_modes": [0, 7, 4, 9, 10, 9, 11, 7, 9, 6, 7, 5, 5, 3, 4, 1, 4]}, "mean_frequency_cm-1": 381, "mean_frequency_by_element_cm-1": {"Sc": 261, "W": 182, "O": 454}, "debye_temperature_of_the_mean_frequency_K": 730, "widest_gap_cm-1": 41, "branch_groups": [{"branches": 9, "range_cm-1": [0, 138], "kinetic_energy_percent": {"W": 66, "Sc": 21, "O": 13}}, {"branches": 69, "range_cm-1": [146, 781], "kinetic_energy_percent": {"O": 72, "Sc": 23}}, {"branches": 2, "range_cm-1": [822, 831], "kinetic_energy_percent": {"O": 98}}, {"branches": 1, "range_cm-1": [845, 850], "kinetic_energy_percent": {"O": 97}}], "zero_point_energy_meV_per_atom": 70.8, "vibrational_free_energy_meV_per_atom": {"50 K": 71, "100 K": 69, "200 K": 62, "298 K": 47, "600 K": -33, "1000 K": -194}, "vibrational_entropy_J_per_K_mol_atoms": {"50 K": 1.0, "100 K": 3.9, "200 K": 11.1, "298 K": 17.7, "600 K": 32.4, "1000 K": 44.5}, "isochoric_heat_capacity_J_per_K_mol_atoms": {"50 K": 2.2, "100 K": 6.7, "200 K": 14.3, "298 K": 18.6, "600 K": 22.9, "1000 K": 24.2}, "isochoric_specific_heat_at_298_K_J_per_g_K": 0.452, "mean_on_site_force_constant_N_per_m": {"Sc": 218, "W": 607, "O": 226}, "rms_displacement_along_one_axis_at_298_K_Å": {"Sc": 0.073, "W": 0.063, "O": 0.077}, "rms_displacement_along_one_axis_at_0_K_Å": {"Sc": 0.043, "W": 0.028, "O": 0.054}, "rms_displacement_by_axis_at_298_K_Å": {"Sc": {"c": 0.074, "perpendicular to c": 0.073}, "W": {"c": 0.068, "perpendicular to c": 0.06}, "O": {"c": 0.078, "perpendicular to c": 0.076}}}, "structure": {"cell": {"a": 8.737, "c": 4.773}, "sites": [["Sc", "3e", 0.3665, 0, 0], ["Sc", "3f", 0.7027, 0, 0.5], ["W", "1a", 0, 0, 0], ["W", "2d", "1/3", "2/3", 0.4995], ["O", "6g", 0.0891, 0.2094, 0.2226], ["O", "6g", 0.1245, 0.5805, 0.2746], ["O", "6g", 0.2229, 0.4568, 0.7248]], "relaxed_in": "r²SCAN", "starting_structure": "a guess, made by putting other elements into another crystal's structure, and relaxing or resizing it with learned potentials"}, "ground_state": {"method": "r²SCAN", "program": "dft", "energy_above_hull_meV_per_atom": 0, "magnetic_order": "none"}, "notes_on_the_results": {"notes": ["For the interpolation, each force constant, apart from the dipoles' part, which is summed by Ewald's method, is shared among its pair's periodic images, with weights that fall as the seventh power of their distance, and the shares are then adjusted to meet Born and Huang's conditions of rotational invariance and zero stress. That leaves the modes at the superlattice's own wavevectors as they were calculated.", "The optical frequencies at Γ are without the shift of the longitudinal modes, which takes none above the highest.", "The zone's boundary is listed only where a wave doubles the cell. The softest mode there has 67% of its kinetic energy on W and 28% on Sc.", "The dispersion's lines are in the reciprocal axes of the conventional cell, and run from Γ up to the wave that doubles the primitive cell. A point with * is interpolated, which is least sure for the lowest branches, and can make a real mode imaginary, or an imaginary one real. At ζ = 0 the longitudinal modes have their shift for that direction. On a superlattice under 10 Å across, a low mode with * can be off by half or more, as one was in our test of HfVGe."]}, "run_times": {"this_property": ["r²SCAN single point (27 atoms, 72 k-points): 36 s on 4 vCPUs (AMD EPYC).", "r²SCAN single point, 127 runs: from 19 s (27 atoms, 72 k-points) to 95 s (54 atoms, 36 k-points) on 16 vCPUs (AMD EPYC), summing to 91 min.", "r²SCAN DFPT permittivity and Born charges with their ground state (27 atoms, 36 k-points, further k-points of its own for the field's response): 27 s on 16 vCPUs (AMD EPYC).", "phonopy, phonon spectrum and thermal properties from given force constants (27 atoms): 20 s on 4 vCPUs (Intel Xeon).", "phonopy, phonon spectrum and thermal properties from given force constants (27 atoms): 72 s on 1 vCPU (Intel Xeon).", "phonopy, phonon density of states from given force constants (27 atoms): 25 s on 1 vCPU (Intel Xeon).", "phonopy, phonon dispersion from given force constants (27 atoms): 1 s on 1 vCPU (Intel Xeon).", "Together these used 25 vCPU-hours."]}}